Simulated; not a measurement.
{"material": "amorphous Si₇₈Mg₁₅Y₇ oxide", "family": "silicate, aluminate and oxynitride glasses", "design": {"Al": 0, "Mg": 15, "Sr": 0, "La": 0, "Y": 7, "Sc": 0, "Ta": 0, "Ti": 0, "nitrogen": 0}, "nominal_atomic_percent": {"Si": 27.71, "Mg": 5.33, "Y": 2.49, "O": 64.48}, "method": "One small cell of this glass, which a learned potential quenched from the melt. r²SCAN in the DFT code relaxed the atoms without spin, in a cell whose volume the potential had set, and HSE06 was run on the result. A gap lies between a cell's highest filled and lowest empty levels at Γ, so tail and defect states count. The formation energy is from the elements' crystals and O₂ and N₂ molecules, with no correction. The quench is many orders of magnitude faster than any real melt's, and the glass has no hydrogen or pores, so a deposited film may be denser or lighter. This composition may crystallise or unmix when it is really melted.", "check_against_measurements": "None of these values has been checked against measurements.", "atoms_in_the_cell": {"Mg": 5, "O": 52, "Si": 22, "Y": 2}, "shows_crystalline_order": false, "formation_energy_ev_per_atom": -2.96, "r2scan_gap_ev": 4.289, "hse06_gap_ev": 5.358, "relaxation": {"converged": true, "steps": 12, "energy_change_ev": -0.14, "largest_force_left_ev_per_angstrom": 0.063}, "structure_from_the_learned_potential": {"cubic_cell_side_angstrom": 10.528, "positions_angstrom": {"Mg": [[8.921, 0.827, 8.18], [9.756, 3.913, 9.923], [0.383, 8.595, 8.131], [7.382, 4.838, 4.661], [8.35, 6.952, 9.511]], "O": [[2.365, 2.803, 3.881], [1.687, 1.278, 2.035], [1.118, 9.077, 6.179], [9.915, 9.947, 9.267], [9.404, 7.323, 7.686], [4.726, 2.816, 7.034], [5.63, 1.474, 0.024], [7.426, 2.422, 7.07], [4.677, 3.669, 9.506], [10.325, 2.65, 3.425], [0.737, 5.626, 6.84], [2.364, 3.065, 8.248], [3.985, 7.019, 2.814], [5.679, 6.061, 4.81], [10.322, 2.289, 8.72], [8.777, 5.955, 5.571], [1.002, 9.728, 0.843], [0.414, 5.385, 10.171], [1.045, 0.646, 4.583], [8.137, 9.556, 3.828], [6.268, 10.311, 2.0], [3.594, 9.552, 5.369], [6.057, 8.597, 5.724], [1.46, 0.859, 7.264], [6.496, 4.955, 7.388], [6.215, 3.773, 1.117], [9.015, 4.634, 7.896], [4.841, 9.444, 7.718], [8.042, 5.533, 0.273], [9.443, 2.814, 0.893], [6.378, 3.206, 4.887], [9.616, 0.072, 6.42], [1.738, 7.136, 1.295], [2.907, 7.171, 6.248], [3.511, 5.253, 7.76], [4.275, 4.502, 3.24], [5.794, 9.477, 10.139], [1.886, 8.012, 3.887], [8.216, 4.186, 2.754], [1.857, 5.435, 3.235], [2.787, 4.673, 5.494], [9.938, 7.777, 0.136], [8.111, 1.459, 2.753], [6.63, 7.595, 8.539], [8.825, 9.907, 1.247], [7.424, 10.019, 7.918], [3.7, 10.448, 0.993], [1.586, 7.583, 9.176], [5.636, 0.736, 5.812], [6.407, 5.987, 2.376], [2.006, 1.124, 9.88], [7.314, 3.244, 9.376]], "Si": [[7.302, 4.909, 1.533], [5.033, 9.801, 6.114], [9.041, 2.738, 2.404], [2.334, 5.664, 6.656], [5.948, 3.012, 10.273], [6.231, 9.189, 8.621], [2.348, 6.913, 2.742], [1.183, 1.819, 3.45], [7.532, 3.86, 7.879], [1.332, 1.845, 8.578], [2.133, 0.371, 0.782], [5.317, 0.033, 0.711], [5.089, 5.924, 3.317], [6.011, 2.308, 6.111], [10.031, 9.439, 0.273], [0.646, 0.168, 6.058], [7.847, 10.399, 2.495], [0.895, 6.869, 10.426], [9.626, 5.881, 6.924], [2.823, 4.32, 3.928], [3.854, 3.638, 8.118], [2.405, 8.463, 5.345]], "Y": [[8.207, 8.923, 5.84], [5.362, 6.675, 6.884]]}}, "structure_relaxed_by_dft": {"cubic_cell_side_angstrom": 10.528, "positions_angstrom": {"Mg": [[8.954, 0.814, 8.186], [9.963, 3.836, 9.855], [0.358, 8.564, 8.121], [7.407, 4.835, 4.545], [8.317, 6.982, 9.545]], "O": [[2.357, 2.793, 3.869], [1.736, 1.286, 1.976], [1.114, 9.052, 6.11], [9.927, 9.931, 9.252], [9.347, 7.325, 7.662], [4.713, 2.87, 6.996], [5.566, 1.547, 0.18], [7.392, 2.494, 7.099], [4.599, 3.659, 9.521], [10.333, 2.607, 3.302], [0.689, 5.648, 6.92], [2.353, 3.042, 8.212], [4.04, 6.976, 2.809], [5.597, 6.083, 4.971], [10.383, 2.229, 8.644], [8.769, 5.811, 5.596], [0.994, 9.725, 0.83], [0.485, 5.371, 10.174], [1.044, 0.642, 4.528], [8.167, 9.57, 3.804], [6.249, 10.261, 2.027], [3.617, 9.528, 5.368], [6.076, 8.639, 5.744], [1.541, 0.795, 7.21], [6.434, 5.006, 7.544], [6.106, 3.906, 1.15], [8.967, 4.655, 8.026], [4.838, 9.489, 7.723], [7.953, 5.671, 0.365], [9.455, 2.735, 0.766], [6.398, 3.231, 4.86], [9.656, 0.073, 6.411], [1.819, 7.148, 1.239], [2.88, 7.149, 6.236], [3.473, 5.256, 7.76], [4.282, 4.489, 3.381], [5.869, 9.602, 10.12], [1.942, 7.994, 3.843], [8.265, 4.126, 2.673], [1.882, 5.424, 3.174], [2.634, 4.643, 5.513], [9.98, 7.76, 0.098], [8.1, 1.446, 2.656], [6.638, 7.687, 8.563], [8.805, 9.872, 1.207], [7.425, 10.092, 7.866], [3.7, 10.374, 0.97], [1.611, 7.582, 9.13], [5.644, 0.774, 5.822], [6.52, 5.89, 2.688], [2.036, 1.062, 9.833], [7.23, 3.246, 9.451]], "Si": [[7.285, 4.937, 1.581], [5.046, 9.833, 6.12], [9.058, 2.697, 2.276], [2.274, 5.662, 6.677], [5.867, 3.07, 10.343], [6.246, 9.271, 8.601], [2.401, 6.894, 2.692], [1.195, 1.81, 3.386], [7.466, 3.893, 7.977], [1.388, 1.774, 8.522], [2.149, 0.331, 0.748], [5.311, 0.053, 0.745], [5.081, 5.905, 3.462], [6.014, 2.364, 6.096], [10.033, 9.417, 0.256], [0.678, 0.153, 6.009], [7.842, 10.388, 2.46], [0.937, 6.863, 10.391], [9.572, 5.85, 6.967], [2.785, 4.314, 3.944], [3.838, 3.644, 8.104], [2.427, 8.439, 5.311]], "Y": [[8.2, 8.975, 5.82], [5.313, 6.714, 7.004]]}}, "run_times": ["a learned potential's quench at 7 K/ps in LAMMPS, 4 melts to a run, 4 runs (400 to 402 atoms): 3,198 to 3,326 s each on 4 vCPUs (AMD EPYC).", "a learned potential's quench of 6 small cells in LAMMPS (79 atoms): 176 s on 4 vCPUs (AMD EPYC).", "r²SCAN relaxation, 6 runs (79 to 81 atoms): 30 to 92 s each on 16 vCPUs (Intel Xeon).", "r²SCAN single point, 6 runs (79 to 81 atoms): 7 to 15 s each on 16 vCPUs (AMD EPYC, Intel Xeon).", "HSE06 single point, 6 runs (79 to 81 atoms): 22 to 43 s each on 16 vCPUs (Intel Xeon)."]}